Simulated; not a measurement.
{"formula": "Ba4LaIr3O12", "space_group": "C2/m", "property": "effective masses", "method": {"name": "r²SCAN without spin–orbit coupling or phonons, as the bare bands' conductivity masses, averaged over each edge's carriers at 300 K", "program": "The DFT code and BoltzTraP2 26.3.1", "known_error": "We have no test on magnets or on bands as narrow as its electrons' and holes', whose masses depend strongly on the functional, and whose real carriers often hop as small polarons."}, "notes": ["A carrier's mass is the harmonic mean over directions.", "The distance to the next band is the least at one k-point, among the states within 0.1 eV of the edge.", "Spin–orbit coupling on its heavy atoms can change the masses markedly.", "The moments are held in their order, which a real crystal may have lost at 300 K. Another order, even of nearly the same energy, can halve or double a heavy mass.", "Values are capped at 50 mₑ. A heavier mass is only rough, and the interpolation's noise can make it far too light.", "Coordinates of k are in the reciprocal axes of the conventional cell.", "The remaining notes are on the crystal's structure and ground state.", "The ground state's two gaps alone don't show whether spin–orbit coupling has inverted the bands.", "The magnetic orders were compared without spin–orbit coupling, which is strong on Ir, and can change which is lowest.", "r²SCAN can choose the wrong magnetic order, or give one to a crystal that really has none."], "caution": "Some of these results are doubtful; see the notes after them.", "structure": {"cell": {"a": 10.251, "b": 5.995, "c": 10.751, "beta": 111.83}, "sites": [["Ba", "4i", 0.1281, 0, 0.3905], ["Ba", "4i", 0.2732, 0, 0.8428], ["La", "2a", 0, 0, 0], ["Ir", "2d", 0, 0.5, 0.5], ["Ir", "4i", 0.4324, 0, 0.2482], ["O", "4i", 0.2473, 0, 0.1127], ["O", "4i", 0.374, 0, 0.6061], ["O", "8j", 0.0111, 0.2641, 0.8465], ["O", "8j", 0.1129, 0.2637, 0.6328]], "relaxed_in": "r²SCAN", "starting_structure": "a guess, made by putting other elements into another crystal's structure, and relaxing or resizing it with learned potentials"}, "values": {"electron_mass_mₑ": 3.5, "electron_masses_by_direction_mₑ": {"along a": 1.3, "along b": 9.9, "normal to the ab plane": "over 50"}, "electron_density_of_states_mass_mₑ": 7.3, "effective_density_of_conduction_states_at_300_K_per_cm3": 4.9e+20, "conduction_bottom_at": "near k = (0, 0.22, 0)", "distance_to_the_next_conduction_band_of_its_spin_eV": 0.59, "hole_mass_mₑ": 3.6, "hole_masses_by_direction_mₑ": {"along a": 2.3, "along b": 2.7, "normal to the ab plane": 29}, "hole_density_of_states_mass_mₑ": 6.1, "effective_density_of_valence_states_at_300_K_per_cm3": 3.8e+20, "valence_top_at": "near k = (0.03, 0.45, 0.41)", "distance_to_the_next_valence_band_of_its_spin_eV": 0.08}, "ground_state": {"method": "r²SCAN", "program": "dft", "energy_above_hull_meV_per_atom": 0, "magnetic_order": "antiferromagnetic"}, "notes_on_the_results": {"notes": ["Electrons, whose edge lies at a point near k = (0, 0.22, 0): 1.33 mₑ along a, 9.93 along b and 170 normal to the ab plane, with a harmonic mean of 3.49. Their density-of-states mass, with all bands and valleys, is 7.30 mₑ. At the edge's own wavevector, the next band of its spin lies 0.71 eV higher. Among the states within 0.1 eV of the edge, that vertical distance falls to about 0.59 eV.", "The gap of these bands, 0.14 eV, is well under HSE06's, 1.32, but HSE06 can overstate the gaps of such compounds, so either may be the nearer.", "The real crystal may be a metal, without these band edges.", "The remaining notes are on the crystal's structure and ground state.", "Without a U, the gap in r²SCAN of a compound with moments on an open d shell can be several times too narrow."]}, "run_times": {"this_property": ["r²SCAN single point with band energies, 6 runs (20 atoms, 400 k-points, spin-polarised): from 76 s (bands at 2 k-points) to 3.4 min (bands at 320 k-points) on 16 vCPUs (AMD EPYC), summing to 14 min.", "BoltzTraP2, band interpolation and Boltzmann transport (20 atoms, 10 bands, 553 irreducible k-points): 12 s on 4 vCPUs (AMD EPYC).", "Together these used 3.9 vCPU-hours."]}}